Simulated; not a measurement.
{"formula": "Ac3MnAlS7", "space_group": "P6_3", "property": "magnetic ground state among collinear orders", "method": {"name": "r²SCAN", "program": "dft", "known_error": "On insulators without a U in our tests, it told rightly whether a magnet has a net moment or is an antiferromagnet in 124 of 135, missed measured ordered moments by 0.4 μB on average, and gave an order to 9 of 22 that really have none."}, "notes": ["The moments are spins alone, and a site's is that within a sphere whose radius is about 0.4 of its atom's shortest bond.", "The values with spin–orbit coupling rest on a further run, with no atom moved and the spins started along c. All the others leave it out."], "caution": "Some of these results are doubtful; see the notes after them.", "structure": {"cell": {"a": 10.643, "c": 6.07}, "sites": [["Mn", "2a", 0, 0, 0], ["Al", "2b", "1/3", "2/3", 0.1556], ["Ac", "6c", 0.1309, 0.3736, 0.7344], ["S", "2b", "1/3", "2/3", 0.5202], ["S", "6c", 0.0793, 0.2273, 0.2546], ["S", "6c", 0.1105, 0.5911, 0.0153]], "relaxed_in": "r²SCAN", "starting_structure": "a guess, made by putting other elements into another crystal's structure, and relaxing or resizing it with learned potentials"}, "values": {"magnetic_order": "antiferromagnetic", "kind_of_order_is_decided_in_this_method": true, "net_moment_μB_per_formula_unit": 0.0, "site_moments_μB": {"Mn": [4.3, -4.3]}, "with_spin_orbit": {"sizes_of_spin_moments_μB": {"Mn": 4.3}}, "without_it_on_the_same_k_points": {"sizes_of_spin_moments_μB": {"Mn": 4.3}}, "list_of_orders": [{"order": "the ground state's order (spins opposed in all of the Mn–Mn pairs at 3.05 Å and none at 10.63 Å)", "energy_meV_per_magnetic_atom": -84}, {"order": "spins opposed in all of the Mn–Mn pairs at 3.05 Å and 2/3 at 10.63 Å", "energy_meV_per_magnetic_atom": -84}, {"order": "spins opposed in half of the Mn–Mn pairs at 3.05 Å and none at 10.63 Å", "energy_meV_per_magnetic_atom": -44}, {"order": "spins opposed in half of the Mn–Mn pairs at 3.05 Å and 2/3 at 10.63 Å", "energy_meV_per_magnetic_atom": -44}, {"order": "parallel spins", "energy_meV_per_magnetic_atom": 0}]}, "ground_state": {"method": "r²SCAN", "program": "dft", "energy_above_hull_meV_per_atom": 0}, "notes_on_the_results": {"notes": ["By their coarse meshes of k-points, the list's energies can be several meV off.", "Spins are opposed in all of the Mn–Mn pairs at 3.04 Å. The spins form alternating (001) layers, 3.0 Å apart.", "This is the lowest state found from six collinear starts. The list's distances and energies, per Mn, are from rougher runs with fewer k-points, on the structure relaxed from parallel spins. With the two compared states relaxed and with the full k-points, this state lies 86 meV per Mn below parallel spins. The list leaves out further states, from −0.3 up.", "Without a U, the gap in r²SCAN of a compound with moments on an open d shell can be several times too narrow."]}}